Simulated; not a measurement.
{"series": "Adsorption of CH4 on NHx-ended nitrides", "what_changes": "the nitride", "about": "These values are gathered from the members' own records, and the series may have further members that aren't given here. A pair of members is compared in the methods that have both. The methods disagree on it if two put it in opposite orders, each by more than any stated margin, and it's otherwise too close to tell if one is within that margin. Signs are counted likewise. A percentage is null where the mean size is within the margin. Agreement between methods doesn't show that they're right.", "quantities": [{"quantity": "adsorption energy, in eV", "methods_and_checks": ["Plane-wave PAW DFT, with one adsorbate in a periodic slab's cell. A learned potential proposed the poses, r²SCAN+rVV10 relaxed the best, and the other functionals took its lowest structure, which they relaxed again on metals and left as it was elsewhere, so another form may be lower in them. Each value is for the lowest structure found in which the adsorbate stays whole, counted from the clean slab and the free adsorbate, and is negative for binding. A member that reacted in every start, or in effect in its lowest structure, is missing. Reactions weren't searched for and no barrier was calculated, so a member with no remark on a lower product may be only metastable too. Members can also differ in their cell, as each one's coverage shows, and unlike surfaces in their slab's thickness and in how fully they're ended."], "members": [{"member": "β-Si₃N₄(0001) with 6.0 NH₂ and 6.0 NH per nm²", "note": "0.7 per nm²; no bond to the surface; its class is unchecked against measurements", "r²SCAN+rVV10": -0.15, "rev-vdW-DF2": -0.12, "RPBE-D3": -0.15, "HSE06-D3": -0.16, "ωB97M-V": -0.15}, {"member": "GaN(0001), with NH₂ on three in four of the top Ga atoms and NH₃ on the rest", "note": "1.0 per nm²; no bond to the surface; its class is unchecked against measurements", "r²SCAN+rVV10": -0.14, "rev-vdW-DF2": -0.12, "RPBE-D3": -0.15, "HSE06-D3": -0.15, "ωB97M-V": -0.15}, {"member": "θ-TaN(0001), with a full layer of NH in the places of the next N", "note": "1.1 per nm²; no bond to the surface; its class is unchecked against measurements", "r²SCAN+rVV10": -0.15, "rev-vdW-DF2": -0.13, "vdW-DF2": -0.15}], "agreement": {"margin": 0.05, "all methods": {"on_each_member's_sign": {"agree": 3, "disagree": 0}, "on_each_pair's_order": {"agree": 0, "disagree": 0, "too_close_to_tell": 3}}, "rev-vdW-DF2 against r²SCAN+rVV10": {"on_each_member's_sign": {"agree": 3, "disagree": 0}, "on_each_pair's_order": {"agree": 0, "disagree": 0, "too_close_to_tell": 3}, "mean_difference": 0.0233, "mean_absolute_difference_as_percent_of_the_mean_size": 15.9, "mean_absolute_difference_in_changes_between_members_as_percent_of_their_mean_size": null}, "RPBE-D3 against r²SCAN+rVV10": {"on_each_member's_sign": {"agree": 2, "disagree": 0}, "on_each_pair's_order": {"agree": 0, "disagree": 0, "too_close_to_tell": 1}, "mean_difference": -0.005, "mean_absolute_difference_as_percent_of_the_mean_size": 3.4, "mean_absolute_difference_in_changes_between_members_as_percent_of_their_mean_size": null}, "HSE06-D3 against r²SCAN+rVV10": {"on_each_member's_sign": {"agree": 2, "disagree": 0}, "on_each_pair's_order": {"agree": 0, "disagree": 0, "too_close_to_tell": 1}, "mean_difference": -0.01, "mean_absolute_difference_as_percent_of_the_mean_size": 6.9, "mean_absolute_difference_in_changes_between_members_as_percent_of_their_mean_size": null}, "ωB97M-V against r²SCAN+rVV10": {"on_each_member's_sign": {"agree": 2, "disagree": 0}, "on_each_pair's_order": {"agree": 0, "disagree": 0, "too_close_to_tell": 1}, "mean_difference": -0.005, "mean_absolute_difference_as_percent_of_the_mean_size": 3.4, "mean_absolute_difference_in_changes_between_members_as_percent_of_their_mean_size": null}}}]}